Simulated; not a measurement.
{"material": "P-62m TaN(11-20) on I4/mmm Ba₃In₂O₆(001)", "family": "metals on semiconductors and insulators", "design": {"substrate": "Ba3In2O6", "film": "TaN", "fit": 1}, "method": "One abrupt interface between two stoichiometric slabs in vacuum, at 0 K, with the film strained to the substrate. Indices are on the axes of each space group's standard setting. Each crystal was relaxed beforehand in r²SCAN+rVV10 in VASP. The learned potential PET-MAD ranked its faces and endings, and with D3 chose the arrangement, and but for magnetic metals and some other magnets set the film's thinning and inner displacements and each slab's far face, which DFT holds as they are. r²SCAN+rVV10 in our DFT code (PAW, 480 eV, dipole correction) relaxed up to 6 Å on each side of the interface, and the same atoms of each slab alone, for up to three pairs of endings. The values are those of the pair with the highest work of separation less the cost of its two cuts, which is the potential's less what the bare slabs gain in DFT. That pair's bare film is then compared, by its shape, with a table, made once beforehand, of the substrates that this library's calculations relaxed for the same cut of its face. Here the most like of them lies clearly above the lowest in a cell that tiles this one, of those with no more paired anions. So the film is also started from that lowest slab, strained to fit, and relaxed and run in the same way as the search's. It ends 0.35 J/m² lower, so the work of separation, the film's bare levels and the dipole are that film's. Band edges are those of the unstrained bulk crystals in HSE06, plus any spin–orbit shift, lined up by the atoms' potentials in each slab's middle, and followed to the interface along any field there. The spin–orbit shifts of Ba₃In₂O₆ are from r²SCAN in VASP.", "check_against_measurements": {"summary": "The barriers were compared with published measurements on 249 pairs, whatever face was measured and with a pair's two barriers related by its measured gap, and were 0.45 eV off for electrons and 0.53 for holes (root mean square), with the largest misses on wide gaps. Their differences between two substrates under one metal beat predicting none, though for electrons only narrowly without the gaps of over 5 eV, but those between two metals on one substrate didn't: they were 0.44 eV off against 0.38, though 70% of those measured at 0.2 eV or more had the right sign. The works were compared with those of 62 pairs, mostly from liquid drops on ceramics or glass and then raised by 28% (the median by which the solid metals' calculated surface energies exceed their liquids' measured surface tensions), and were 0.76 J/m² too high on average, most of all on nitrides, SiC and diamond, and their differences were worse than predicting none (1.04 against 0.54 J/m²). The dipole is unchecked. Where two metals' barriers were calculated to differ by 0.65 eV or more, the measured difference was typically a third of that, so a ranking of metals is the calculation's, and may not hold in real contacts. The 25 electron barriers that were calculated at 0.6 eV or less, with 1.5 eV or more for holes, were 0.5 eV too low on average. About a fifth of the library was added after this comparison: most of its magnets, ordered alloys and semimetals, every crystal of over 24 atoms, and those with Pr, Nd or a noble gas. Eleven electron barriers with those metals, seven of them Cr's, were then 0.77 eV off, or 0.43 without Cr on BN, which was 2.2 eV too low. Three more were stopped unfinished.", "properties": {"electron barrier": {"bar": "missed, with an error in a change of substrate of 0.63 eV, against a bar of 0.40 and 1.31 for predicting no change", "least_change_taken_as_resolved": "0.65 eV"}, "hole barrier": {"bar": "missed, with an error in a change of substrate of 0.80 eV, against a bar of 0.40 and 1.71 for predicting no change", "least_change_taken_as_resolved": "0.8 eV"}}, "failed": {"a barrier's change between two metals on one substrate": "an error of 0.44 eV, against a bar of 0.40 and 0.38 for predicting no change", "work of separation": "an error in a change of 1.04 J/m², against a bar of 0.45 and 0.54 for predicting no change"}}, "known_limit": "Against measurements of liquid metals on crystals with a gap, this method's works of separation did worse than predicting no change. They are those of ideal, clean faces, and can be many times the measured ones, above all on diamond, SiC and nitrides. Our DFT code often warns that a k-mesh, which is shifted off Γ, lacks the crystal's symmetry. For 107 bulk crystals with that warning, the HSE06 gaps were within 0.1 eV of VASP's. Its effect on the slabs is untested.", "warnings": ["Nothing tests how far the two crystals would react in time, or whether this interface could be grown. Other faces, endings or oxygen contents can give very different values."], "caution": "Some of these results are doubtful; see the notes after them.", "substrate": {"formula": "Ba3In2O6", "space_group": "I4/mmm", "lattice_lengths_A": [4.193, 4.193, 21.545], "face": "(001)", "cells_in_the_ending": 1, "outer_planes_before_relaxing": "O, Ba at 0.3 Å, In at 2.1 Å, O₂ at 2.5 Å", "on_the_relaxed_bare_face": "each element's outermost atom lies at a depth of 0.0 Å for O, 0.3 Å for Ba and 2.0 Å for In", "hse06_gap_eV": 2.12, "r2scan_rvv10_gap_without_spin_orbit_coupling_eV": 1.33, "spin_orbit_coupling_included": true, "bare_ionisation_energy_eV": 5.03, "bare_electron_affinity_eV": 2.91}, "film": {"formula": "TaN", "space_group": "P-62m", "lattice_lengths_A": [5.193, 5.193, 2.905], "face": "(11-20)", "cells_in_the_ending": 1, "outer_planes_before_relaxing": "N₂, N at 0.5 Å, Ta₃ at 1.0 Å, N₂ at 2.6 Å", "on_the_relaxed_bare_face": "each element's outermost atom lies at a depth of 0.0 Å for N and 0.6 Å for Ta", "note": "The lattice lengths are the unstrained crystal's, and the bare levels the strained film's.", "bare_work_function_eV": 5.1}, "fit": "2 cells of TaN(11-20) on 3 of Ba₃In₂O₆(001), with [0001] along [1-10], in 52.7 Å² and 159 atoms; the film is strained by +2.1% and −1.1% in the plane and +0.1% along its normal", "values": {"electron_barrier_eV": -0.25, "hole_barrier_eV": 2.37, "work_of_separation_J_per_m2": null, "shortest_distance_across_A": 1.86, "interface_dipole_eV": 2.44}, "standard_errors": {"electron_barrier_eV": 0.25, "hole_barrier_eV": 0.25, "interface_dipole_eV": 0.25}, "definitions": {"electron_barrier_eV": "The substrate's conduction edge less the Fermi level.", "hole_barrier_eV": "The Fermi level less the substrate's valence edge.", "work_of_separation_J_per_m2": "The energy to part the interface into two relaxed slabs, with the film still strained.", "shortest_distance_across_A": "The shortest distance between an atom of the substrate and one of the film.", "interface_dipole_eV": "How far joining raises the film's levels against the substrate's, from where a common vacuum level puts them.", "standard_errors": "Rough allowances for tied endings, a field in a slab, charge in r²SCAN's bands or a semimetal's gap on the k-mesh. They aren't statistical, and leave out the method's own error."}, "search": ["Ba₃In₂O₆ ends, before relaxing and in one cell of its face, in O, Ba at 0.3 Å, In at 2.1 Å, O₂ at 2.5 Å", "TaN ends, before relaxing and in one cell of its face, in N₂, N at 0.5 Å, Ta₃ at 1.0 Å, N₂ at 2.6 Å"], "other_endings": [], "bonding": "shortest distance across 1.86 Å (Ta–O, the film's atom first); contacts within 1.17 times their covalent radii and 0.7 Å of both atoms' shortest: Ta–O 3.8 per nm² at 1.86 Å, N–Ba 7.6 per nm² at 3.00–3.01 Å, Ta–Ba 7.6 per nm² at 3.58–3.91 Å", "structure": {"cell_A": [[4.193, 4.193, 0.0], [-8.385, 4.193, 0.0], [0.0, 0.0, 57.6]], "symbols": "O Ba In O O Ba O O In Ba O O Ba In O O Ba O O In Ba O O Ba In O O Ba O O In Ba O O Ba In O O Ba O O In Ba O O Ba In O O Ba O O In Ba O O Ba In O O Ba O O In Ba O O Ba In O O Ba O O In Ba O O Ba In O O Ba O O In Ba O O Ba In O O Ba O O In Ba O Ta Ta Ta N N N Ta Ta Ta N N N Ta Ta Ta N N N Ta Ta Ta N N N Ta Ta Ta N N N Ta Ta Ta N N N Ta Ta Ta N N N Ta Ta Ta N N N Ta Ta Ta N N N Ta Ta Ta N N N", "substrate_atoms": 99, "positions_from_the_learned_potential_A": [[-2.1, 6.29, 6.9], [-4.19, 4.19, 7.22], [-2.1, 6.29, 8.96], [-2.1, 4.19, 9.36], [-4.19, 6.29, 9.36], [-4.19, 4.19, 11.17], [-2.1, 4.19, 12.98], [-4.19, 6.29, 12.98], [-2.1, 6.29, 13.38], [-4.19, 4.19, 15.12], [-2.1, 6.29, 15.46], [-4.19, 4.19, 17.67], [-2.1, 6.29, 18.0], [-4.19, 4.19, 19.75], [-4.19, 6.29, 20.14], [-2.1, 4.19, 20.14], [-2.1, 6.29, 21.95], [-4.19, 6.29, 23.76], [-2.1, 4.19, 23.76], [-4.19, 4.19, 24.15], [-2.1, 6.29, 25.89], [-4.19, 4.19, 26.23], [-2.1, 6.29, 28.44], [-4.19, 4.19, 28.78], [-2.1, 6.29, 30.52], [-2.1, 4.19, 30.92], [-4.19, 6.29, 30.92], [-4.19, 4.19, 32.63], [-2.1, 4.24, 34.56], [-4.2, 6.29, 34.56], [-2.13, 6.32, 34.78], [-3.98, 3.98, 36.63], [-2.24, 6.43, 37.0], [2.09, 2.1, 6.9], [-4.19, 8.38, 7.22], [2.1, 2.1, 8.96], [-6.29, 4.19, 9.36], [-0.0, 2.1, 9.36], [-4.19, 8.38, 11.17], [-6.29, 4.19, 12.98], [0.0, 2.1, 12.98], [2.1, 2.1, 13.38], [0.0, 0.0, 15.12], [2.1, 2.1, 15.46], [0.0, 0.0, 17.67], [2.1, 2.1, 18.0], [4.19, 4.19, 19.75], [0.0, 2.1, 20.14], [-6.29, 4.19, 20.14], [2.1, 2.1, 21.95], [0.0, 2.1, 23.76], [-6.29, 4.19, 23.76], [0.0, 0.0, 24.15], [2.1, 2.1, 25.89], [4.19, 4.19, 26.23], [2.1, 2.1, 28.44], [0.0, 0.0, 28.78], [-6.29, 6.29, 30.52], [-6.29, 4.19, 30.92], [0.0, 2.1, 30.92], [-0.0, 0.0, 32.63], [-6.29, 4.19, 34.56], [0.04, 2.1, 34.56], [-6.26, 6.26, 34.78], [-0.21, 0.21, 36.64], [-6.16, 6.15, 37.0], [-2.1, 2.1, 6.9], [0.0, 4.19, 7.22], [-2.1, 2.1, 8.96], [2.1, 4.19, 9.36], [-0.0, 6.29, 9.36], [-0.0, 4.19, 11.17], [2.1, 4.19, 12.98], [-4.19, 2.1, 12.98], [-2.1, 2.1, 13.38], [0.0, 4.19, 15.12], [-2.1, 2.1, 15.46], [0.0, 4.19, 17.67], [-2.1, 2.1, 18.0], [-0.0, 4.19, 19.75], [-4.19, 2.1, 20.14], [2.1, 4.19, 20.14], [-2.1, 2.1, 21.95], [-4.19, 2.1, 23.76], [2.1, 4.19, 23.76], [0.0, 4.19, 24.15], [-2.1, 2.1, 25.89], [-0.0, 4.19, 26.23], [-2.1, 2.1, 28.44], [0.0, 4.19, 28.78], [-2.1, 2.1, 30.52], [2.1, 4.19, 30.92], [-4.19, 2.1, 30.92], [-0.0, 4.19, 32.65], [2.09, 4.16, 34.6], [-0.04, 6.28, 34.6], [-2.1, 2.1, 34.73], [-0.03, 4.16, 36.67], [-2.03, 2.16, 36.76], [-1.05, 3.14, 50.7], [-2.1, 6.29, 50.32], [-4.19, 8.38, 50.31], [-6.29, 4.19, 50.46], [-4.26, 2.16, 49.5], [0.06, 2.03, 49.49], [-6.3, 4.19, 48.07], [-1.06, 1.05, 47.9], [-1.05, 5.24, 47.9], [-1.06, 3.14, 47.34], [0.89, 1.19, 46.94], [-5.1, 2.99, 46.94], [-1.05, 3.14, 45.35], [-2.1, 6.28, 45.33], [4.19, 4.19, 45.33], [-6.29, 4.19, 44.78], [-4.38, 2.26, 44.3], [0.17, 1.93, 44.3], [-6.29, 4.19, 42.73], [-1.05, 1.05, 42.74], [-1.1, 5.28, 42.71], [-1.01, 3.18, 42.12], [0.83, 1.18, 41.75], [-5.03, 3.0, 41.75], [-1.14, 3.06, 40.1], [-2.17, 6.35, 38.86], [-0.05, 0.06, 40.17], [-6.29, 4.19, 39.41], [-4.35, 2.26, 39.1], [0.16, 1.93, 39.11], [1.05, 5.23, 50.7], [-4.2, 4.19, 50.32], [-6.29, 6.28, 50.31], [-4.19, 6.29, 50.46], [-2.17, 4.25, 49.5], [2.15, 4.13, 49.49], [-4.2, 6.29, 48.07], [1.04, 3.15, 47.9], [-3.15, 3.14, 47.9], [1.04, 5.24, 47.34], [2.99, 3.29, 46.94], [-3.0, 5.09, 46.94], [1.04, 5.24, 45.35], [-4.2, 4.19, 45.33], [2.09, 2.1, 45.33], [-4.2, 6.29, 44.78], [-2.28, 4.35, 44.3], [2.27, 4.03, 44.3], [-4.19, 6.29, 42.73], [1.09, 3.1, 42.71], [-3.14, 3.13, 42.74], [1.01, 5.2, 42.12], [3.01, 3.36, 41.75], [-3.01, 5.02, 41.75], [1.14, 5.33, 40.09], [-4.14, 4.13, 40.17], [-6.22, 6.22, 38.87], [-4.19, 6.29, 39.41], [-2.27, 4.35, 39.1], [2.27, 4.03, 39.1]], "relaxed_positions_A": [[-2.1, 6.29, 6.9], [-4.19, 4.19, 7.22], [-2.1, 6.29, 8.96], [-2.1, 4.19, 9.36], [-4.19, 6.29, 9.36], [-4.19, 4.19, 11.17], [-2.1, 4.19, 12.98], [-4.19, 6.29, 12.98], [-2.1, 6.29, 13.38], [-4.19, 4.19, 15.12], [-2.1, 6.29, 15.46], [-4.19, 4.19, 17.67], [-2.1, 6.29, 18.0], [-4.19, 4.19, 19.75], [-4.19, 6.29, 20.14], [-2.1, 4.19, 20.14], [-2.1, 6.29, 21.95], [-4.19, 6.29, 23.76], [-2.1, 4.19, 23.76], [-4.19, 4.19, 24.15], [-2.1, 6.29, 25.89], [-4.19, 4.19, 26.23], [-2.1, 6.29, 28.44], [-4.19, 4.19, 28.78], [-2.1, 6.29, 30.52], [-2.1, 4.19, 30.92], [-4.19, 6.29, 30.92], [-4.18, 4.18, 32.66], [-2.09, 4.26, 34.55], [-4.19, 6.3, 34.55], [-2.14, 6.34, 34.81], [-3.95, 3.95, 36.62], [-2.22, 6.39, 37.05], [2.09, 2.1, 6.9], [-4.19, 8.38, 7.22], [2.1, 2.1, 8.96], [-6.29, 4.19, 9.36], [-0.0, 2.1, 9.36], [-4.19, 8.38, 11.17], [-6.29, 4.19, 12.98], [0.0, 2.1, 12.98], [2.1, 2.1, 13.38], [0.0, 0.0, 15.12], [2.1, 2.1, 15.46], [0.0, 0.0, 17.67], [2.1, 2.1, 18.0], [4.19, 4.19, 19.75], [0.0, 2.1, 20.14], [-6.29, 4.19, 20.14], [2.1, 2.1, 21.95], [0.0, 2.1, 23.76], [-6.29, 4.19, 23.76], [0.0, 0.0, 24.15], [2.1, 2.1, 25.89], [4.19, 4.19, 26.23], [2.1, 2.1, 28.44], [0.0, 0.0, 28.78], [-6.29, 6.29, 30.52], [-6.29, 4.19, 30.92], [0.0, 2.1, 30.92], [-0.01, 0.01, 32.66], [-6.28, 4.19, 34.55], [0.07, 2.1, 34.54], [-6.24, 6.24, 34.81], [-0.24, 0.24, 36.62], [-6.18, 6.17, 37.05], [-2.1, 2.1, 6.9], [0.0, 4.19, 7.22], [-2.1, 2.1, 8.96], [2.1, 4.19, 9.36], [-0.0, 6.29, 9.36], [-0.0, 4.19, 11.17], [2.1, 4.19, 12.98], [-4.19, 2.1, 12.98], [-2.1, 2.1, 13.38], [0.0, 4.19, 15.12], [-2.1, 2.1, 15.46], [0.0, 4.19, 17.67], [-2.1, 2.1, 18.0], [0.0, 4.19, 19.75], [-4.19, 2.1, 20.14], [2.1, 4.19, 20.14], [-2.1, 2.1, 21.95], [-4.19, 2.1, 23.76], [2.1, 4.19, 23.76], [0.0, 4.19, 24.15], [-2.1, 2.1, 25.89], [0.0, 4.19, 26.23], [-2.1, 2.1, 28.44], [0.0, 4.19, 28.78], [-2.1, 2.1, 30.52], [2.1, 4.19, 30.92], [-4.19, 2.1, 30.92], [0.0, 4.19, 32.66], [2.08, 4.14, 34.61], [-0.06, 6.28, 34.6], [-2.09, 2.1, 34.63], [-0.03, 4.16, 36.55], [-2.02, 2.17, 36.68], [-1.05, 3.14, 50.7], [-2.1, 6.29, 50.31], [-4.19, 8.38, 50.31], [-6.29, 4.19, 50.46], [-4.26, 2.15, 49.5], [0.06, 2.03, 49.49], [-6.29, 4.19, 48.06], [-1.06, 1.05, 47.89], [-1.05, 5.23, 47.9], [-1.05, 3.14, 47.34], [0.9, 1.19, 46.94], [-5.1, 2.99, 46.94], [-1.05, 3.14, 45.35], [-2.1, 6.28, 45.33], [4.19, 4.19, 45.33], [-6.29, 4.19, 44.78], [-4.38, 2.26, 44.3], [0.18, 1.93, 44.3], [-6.29, 4.19, 42.74], [-1.05, 1.05, 42.75], [-1.1, 5.28, 42.7], [-1.02, 3.17, 42.17], [0.81, 1.2, 41.75], [-5.01, 2.98, 41.74], [-1.1, 3.09, 40.12], [-2.14, 6.32, 38.92], [-0.03, 0.03, 40.19], [-6.29, 4.19, 39.44], [-4.31, 2.27, 39.09], [0.12, 1.92, 39.1], [1.05, 5.23, 50.7], [-4.2, 4.19, 50.31], [-6.29, 6.28, 50.31], [-4.19, 6.28, 50.46], [-2.16, 4.25, 49.5], [2.16, 4.12, 49.49], [-4.2, 6.29, 48.06], [1.04, 3.15, 47.89], [-3.14, 3.14, 47.9], [1.04, 5.24, 47.34], [2.99, 3.29, 46.94], [-3.0, 5.09, 46.94], [1.05, 5.24, 45.35], [-4.19, 4.19, 45.33], [2.09, 2.09, 45.33], [-4.2, 6.28, 44.78], [-2.28, 4.35, 44.3], [2.27, 4.03, 44.3], [-4.2, 6.29, 42.74], [1.09, 3.1, 42.7], [-3.15, 3.13, 42.75], [1.02, 5.21, 42.17], [2.99, 3.38, 41.74], [-2.99, 5.0, 41.75], [1.1, 5.29, 40.12], [-4.17, 4.16, 40.19], [-6.25, 6.25, 38.92], [-4.19, 6.29, 39.46], [-2.28, 4.31, 39.1], [2.27, 4.08, 39.09]], "largest_force_eV_per_A": 0.039}, "notes_on_the_results": {"warnings": ["The Fermi level has reached r²SCAN's own conduction band, whose carriers hold it back, so the barriers are less sure. The edges are read just behind the relaxed atoms.", "A negative barrier's size isn't reliable, since the edges were corrected after the charge had settled, and the k-mesh misses the band's extremum. It means that there is little or no barrier, and that the other is about the gap.", "The joined cell has rearranged, moving an atom of Ta in TaN by 1.2 Å, and another search could end elsewhere.", "Alone, the slab of TaN has rearranged, moving an atom of Ta by 1.5 Å. Its bare levels are that slab's, and the work is measured against it.", "The joined cell is the search's own, and wasn't started again from the lower bare film, so it may not be the lowest. A lower one would have a higher work, and could have another line-up and dipole.", "The comparison with measurements had each search's own bare slabs and joined cell, so it doesn't test a work that is found this way."], "why_null": "Values of work_of_separation_J_per_m2 that aren't known to be sound are left out."}, "run_times": ["structure search with the learned potential PET-MAD and D3 (159 atoms): 284 s on 16 vCPUs (Intel Xeon).", "r²SCAN+rVV10 potentials and edges of a bulk crystal in our DFT code (11 atoms): 12 s on 16 vCPUs (AMD EPYC).", "HSE06 band edges of a bulk crystal in our DFT code (11 atoms): 8 s on 16 vCPUs (AMD EPYC).", "r²SCAN+rVV10 relaxation of a slab in our DFT code, 3 runs (60 to 159 atoms): 73 to 942 s each on 16 vCPUs (AMD EPYC).", "r²SCAN+rVV10 single point of a slab in our DFT code (159 atoms): 163 s on 60 vCPUs (AMD EPYC).", "r²SCAN+rVV10 single point of a slab in our DFT code, 2 runs (60 to 99 atoms): 43 to 155 s each on 16 vCPUs (AMD EPYC).", "r²SCAN+rVV10 relaxation of the film that starts from the table's slab in our DFT code (60 atoms): 73 s on 16 vCPUs (Intel Xeon).", "r²SCAN+rVV10 single point of the film that starts from the table's slab in our DFT code (60 atoms): 58 s on 16 vCPUs (Intel Xeon).", "HSE06 band edges of Ba₃In₂O₆, at listed points and over the zone, in our DFT code (11 atoms): 17 s on 16 vCPUs (Intel Xeon)."]}